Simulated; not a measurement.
{"formula": "Ba2SrNb5O15", "space_group": "P4/mbm", "property": "Bader charges", "method": {"name": "r²SCAN, with Bader's analysis of the density", "program": "our DFT code", "known_error": "In our tests on over 100 crystals, our DFT code's and VASP's mean charges of an element differed by 0.01 e in the median, and by about 0.3 e at most, in perchlorates, where our DFT code's match a calculation with all the electrons."}, "notes": ["Sites are numbered by element in the order of the structure's list, and are given only where an element's atoms differ by 0.05 e or more.", "A Bader charge is not an oxidation state: in a salt it's usually smaller, and in an alloy it also counts how the atoms share the space.", "Our own script averages the atoms' charges, and gives any maximum of the density on a bond between two like atoms of a non-metal or metalloid to those atoms.", "Electrons between the atoms, as in an electride, count as an atom's unless the density has a maximum there."], "caution": "The crystal's structure or ground state is in some doubt; see the notes after the results.", "structure": {"cell": {"a": 12.585, "c": 3.973}, "sites": [["Ba", "4g", 0.1687, 0.6687, 0], ["Sr", "2a", 0, 0, 0], ["Nb", "2c", 0, 0.5, 0.5], ["Nb", "8j", 0.0771, 0.2113, 0.5], ["O", "2d", 0, 0.5, 0], ["O", "4h", 0.279, 0.779, 0.5], ["O", "8i", 0.0779, 0.2045, 0], ["O", "8j", 0.007, 0.6574, 0.5], ["O", "8j", 0.0658, 0.8631, 0.5]], "relaxed_in": "r²SCAN", "starting_structure": "a guess, made by putting other elements into another crystal's structure, and relaxing or resizing it with learned potentials"}, "values": {"mean_charges_e": {"Ba": 1.66, "Sr": 1.64, "Nb": 2.84, "O": -1.28}, "charges_of_unlike_sites_e": {"O1": -1.24, "O2": -1.29, "O3": -1.26, "O4": -1.27, "O5": -1.29}, "mean_basin_volumes_Å3": {"Ba": 23.5, "Sr": 15.5, "Nb": 9.1, "O": 13.8}}, "ground_state": {"method": "r²SCAN", "program": "our DFT code", "energy_above_hull_meV_per_atom": 0, "magnetic_order": "none"}, "notes_on_the_results": {"notes": ["The remaining notes are on the crystal's structure and ground state.", "The crystal's relaxation began in space group P4bm with 46 atoms in the primitive cell, and ended within 0.03 Å of the higher symmetry of space group P4/mbm.", "The ground state's Fermi level lies about 0.5 eV above a gap of about 2.3 eV, with 2 electrons between them for every 46 atoms. A functional without exact exchange, or a high symmetry, can spread out a carrier that the real crystal traps."]}, "run_times": {"this_property": ["Our DFT code, r²SCAN single point with Bader charges (46 atoms, 144 k-points): 57 s on 16 vCPUs (Intel Xeon)."]}}